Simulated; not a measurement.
{"material": "P6₃/mmc Er(0001) on P-1 Bi₄O₇(100)", "family": "metals on semiconductors and insulators", "design": {"substrate": "Bi4O7", "film": "Er", "fit": 1}, "method": "Our DFT code. r²SCAN+rVV10 with PAW at 480 eV and a dipole correction, on two stoichiometric slabs that meet at one interface, in vacuum. A metal's slab is about 12 Å thick, and another's about 18 to 22 Å, or less in the densest crystals. The learned potential PET-MAD, with D3, thins the strained film, relaxes each slab's far face, and searches the placings of a few stored endings. It moves a magnetic metal, and some other magnets, only as a whole, and those thin as a usual metal does. For up to three pairs of endings, DFT then relaxes up to 6 Å on each side of the interface, with the rest of the film rigid, and the same atoms of each slab alone. The values are those of the pair with the highest work of separation less the cost of its two cuts, which is the potential's less what the bare slabs gain in DFT. Band edges are the unstrained bulk crystals' in HSE06, plus spin–orbit shifts from r²SCAN in VASP where an element is as heavy as Cu (in a magnet, only with Se, Br, Te or I). They are lined up by the atoms' potentials in each slab's middle, and followed to the interface along any field there. Where a metal's carriers enter r²SCAN's own bands, they are read just behind the relaxed atoms. The crystals were relaxed once beforehand in VASP's r²SCAN+rVV10, and PET-MAD ranked their faces.", "check_against_measurements": {"summary": "The barriers were compared with published measurements on 249 pairs, whatever face was measured and with a pair's two barriers related by its measured gap, and were 0.45 eV off for electrons and 0.53 for holes (root mean square), with the largest misses on wide gaps. Their differences between two substrates under one metal beat predicting none, though for electrons only narrowly without the gaps of over 5 eV, but those between two metals on one substrate didn't: they were 0.44 eV off against 0.38, though 70% of those measured at 0.2 eV or more had the right sign. The works were compared with those of 62 pairs, mostly from liquid drops on ceramics or glass and then raised by 28% (the median by which the solid metals' calculated surface energies exceed their liquids' measured surface tensions), and were 0.76 J/m² too high on average, most of all on nitrides, SiC and diamond, and their differences were worse than predicting none (1.04 against 0.54 J/m²). The dipole is unchecked. Where two metals' barriers were calculated to differ by 0.65 eV or more, the measured difference was typically a third of that, so a ranking of metals is the calculation's, and may not hold in real contacts. The 25 electron barriers that were calculated at 0.6 eV or less, with 1.5 eV or more for holes, were 0.5 eV too low on average. About a fifth of the library was added after this comparison: most of its magnets, ordered alloys and semimetals, every crystal of over 24 atoms, and those with Pr, Nd or a noble gas. Eleven electron barriers with those metals, seven of them Cr's, were then 0.77 eV off, or 0.43 without Cr on BN, which was 2.2 eV too low. Three more were stopped unfinished.", "properties": {"electron barrier": {"bar": "missed, with an error in a change of substrate of 0.63 eV, against a bar of 0.40 and 1.31 for predicting no change", "least_change_taken_as_resolved": "0.65 eV"}, "hole barrier": {"bar": "missed, with an error in a change of substrate of 0.80 eV, against a bar of 0.40 and 1.71 for predicting no change", "least_change_taken_as_resolved": "0.8 eV"}}, "failed": {"a barrier's change between two metals on one substrate": "an error of 0.44 eV, against a bar of 0.40 and 0.38 for predicting no change", "work of separation": "an error in a change of 1.04 J/m², against a bar of 0.45 and 0.54 for predicting no change"}}, "known_limit": "Against measurements of liquid metals on crystals with a gap, this method's works of separation did worse than predicting no change. They are those of ideal, clean faces, and can be many times the measured ones, above all on diamond, SiC and nitrides. Where our DFT code holds a lanthanide's 4f shell in the core, it uses pslibrary's PAW files with an added f projector. That projector was set by agreement with VASP, so a repeat in VASP isn't wholly independent.", "no_result": "In the learned potential PET-MAD the two crystals' atoms mix at once, so the search found no abrupt interface.", "run_times": ["r²SCAN+rVV10 potentials and edges of a bulk crystal in our DFT code (22 atoms): 9 s on 16 vCPUs (AMD EPYC).", "HSE06 band edges of a bulk crystal in our DFT code (22 atoms): 31 s on 60 vCPUs (AMD EPYC)."]}